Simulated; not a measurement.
{"formula": "Sr2Pt3O9", "space_group": "I23", "property": "plasma frequency and Fermi velocity", "method": {"name": "r²SCAN", "program": "The DFT code and BoltzTraP2 26.3.1", "known_error": "In our tests on 28 metals, its plasma frequencies missed the measured ones by 13% in the median and were mostly too high, most of all in the magnets Fe and FeSn, at 1.7 and 2.6 times the measured."}, "notes": ["BoltzTraP2 interpolated the bands from 213 irreducible k-points. The sums over the Fermi surface are at 300 K, without spin–orbit coupling. The plasma frequency is Drude's, unscreened. All electrons are taken to have one mean free path λ, which isn't calculated. Correlations that make electrons heavier are left out.", "These are the figures of the magnetic order that is given, and can change much with that order.", "The remaining notes are on the crystal's structure and ground state.", "Without a U, r²SCAN can turn an insulating oxide or halide with moments into a metal.", "r²SCAN can give a metal moments that are too large, or that the real one lacks, and can choose the wrong order."], "caution": "The crystal's structure or ground state is in some doubt; see the notes after the results.", "values": {"plasma_frequency_eV": 0.46, "rms_fermi_velocity_1e5_m_per_s": 0.54, "resistivity_times_mean_free_path_1e-16_ohm_m2": 148, "spin_polarisation_of_current_percent": -99}, "structure": {"cell": {"a": 9.285}, "sites": [["Sr", "8c", 0.1979, 0.1979, 0.1979], ["Pt", "12e", 0.3425, 0.5, 0], ["O", "12d", 0.3536, 0, 0], ["O", "24f", 0.0194, 0.3316, 0.7114]], "relaxed_in": "r²SCAN", "starting_structure": "a guess, made by putting other elements into another crystal's structure, and relaxing or resizing it with learned potentials"}, "ground_state": {"method": "r²SCAN", "program": "dft", "energy_above_hull_meV_per_atom": 0, "magnetic_order": "ferromagnetic", "kind_of_order_is_decided_in_this_method": false}, "notes_on_the_results": {"notes": ["The mean plasma frequency is 0.04 eV for the majority spin and 0.46 eV for the minority spin, which add in squares. In these sums the two spins have 0.00 and 0.40 states per eV and atom. With one relaxation time, the current's spin polarisation is 99%, in favour of the minority spin.", "The remaining notes are on the crystal's structure and ground state.", "The magnetic order is undecided, since the lowest states are too close to rank with confidence.", "The ground state's Fermi level lies about 0.5 eV below a gap of about 1.7 eV, with 4 holes between them for every 28 atoms."]}, "run_times": {"this_property": ["r²SCAN single point with band energies, 7 runs (28 atoms, 6×6×6 k-mesh, spin-polarised): from 34 s (bands at 18 k-points) to 2.6 min (bands at 320 k-points) on 16 vCPUs (AMD EPYC), summing to 12 min.", "BoltzTraP2, band interpolation and Boltzmann transport, 4 runs (28 atoms, 13 bands): from 3 s (18 irreducible k-points) to 7 s (213 irreducible k-points) on 4 vCPUs (Intel Xeon), summing to 17 s.", "Together these used 3.2 vCPU-hours."]}}